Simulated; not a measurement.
{"reaction": "Sc(N(CH3)2)3 + HBr → Sc(N(CH3)2)2Br + HN(CH3)2", "what": "Protolysis in the gas: the Br of HBr takes the place of N(CH3)2 on Sc, and that leaves with its H.", "about": "One reaction of two uncharged molecules in the gas. The first is a precursor for atomic layer or chemical vapour deposition, a fragment of one or the product of its earlier exchanges, and the other a co-reactant, etchant, by-product or radical that it may meet. Such reactions run where doses overlap, and are only analogues of those on a surface. The reaction was listed by rule, so the same pair may react faster in another way, and its molecules may never have been made. Each is taken as a monomer, though some, such as BH3 and many of Al's, dimerise. Formulas show which atoms are joined, and no multiple bonds.", "method": {"program": "PySCF 2.15.1, in Gaussian basis sets with density fitting. Elements beyond Kr have scalar-relativistic core potentials, and lighter ones no relativity.", "search": "The learned potential OrbMol-v2 searched each molecule's shapes, conformers and spins. It sought the path from random guesses with the bonds half made, and by drawing the free molecules together, and followed each saddle down on both sides. Isomers of one complex are taken to interconvert freely.", "structures": "The lowest few forms of each molecule and the lowest path's saddles were relaxed in ωB97X-D3(BJ), in def2-TZVP with def2-SVP on C and H. So were that path's intermediates, and the reactants' complex and the deepest one where the potential binds them by over 34 kJ/mol, in one whole spin. That functional also gave the harmonic vibrations (by finite differences), the dipoles, the Mayer bond orders and the Hirshfeld charges, whose free atoms are spherical, spin-restricted Hartree–Fock ones.", "energies": "Single points on those structures in def2-TZVPD, with no counterpoise correction. ωB97M-V is the main method, and each molecule has the spin that is lowest in it. Open shells are unrestricted, and so is a singlet saddle, pair's complex or molecule with a partly filled d shell, where ωB97X-D3(BJ) finds that lower. Those states were tested for stability only in that functional, from which the others start. The d⁰ molecules of Cr, Ru and Os were tested too, unless a doubt says otherwise, but are taken as open shells only where all four functionals prefer that by 8 kJ/mol or more, since exact exchange favours it. Other singlet molecules are restricted and untested. r²SCAN has no exact exchange, and usually puts barriers too low. Spin–orbit coupling is left out, but for the levels of free O, OH and halogen atoms, which are from separate first-order PBE0 runs in our DFT code.", "thermal_terms": "Ideal gases at 1 bar, of rigid rotors with unscaled harmonic vibrations, each in one conformer. The entropy of modes under about 100 cm⁻¹ is damped by Grimme's formula. All the methods share these terms.", "rates": "Transition-state theory from the free reactants over each saddle, with Eckart's tunnelling. That is in series with their meeting, as hard spheres 5 Å across, and with the products' parting, by detailed balance with such a meeting (or for a single product, with its falling apart at kT/h). They're forward rates, in the limit of high pressure, with any complex in a steady state. An error of 10 kJ/mol changes one eightfold at 300 °C. The shared entropies' error can be tenfold too, and isn't in the spread."}, "known_errors": ["Against measurements on small molecules, ωB97M-V missed three of our five marks. Its reaction enthalpies are off by 7 kJ/mol on average (8%) in 27 cases with no transition metal, which passed, and by 20 (24%) in 14 with one, which missed. Its 16 rates of abstraction are off threefold on average, which passed. Its 12 other rates are off twentyfold, and their changes between like cases by 106%, which missed. The worst are its only two of transition metals: Ti(NMe2)4 with NH3 is ten million times too slow, for no known reason, and Fe(CO)4 with H2, which changes spin, 20,000 times too fast. Its 20 activation energies are off by 7 kJ/mol (42%), which missed. In that order CCSD(T), which lacks that Ti case, is off by 6%, 16%, elevenfold, eightfold and 21%. Four more cases have no calculated rate. Nearly all the rates are of silanes and germanes, and none is of Mo, W, Ru, Rh or Ir, nor of an exchange between centres, a silylation, an addition to an oxo or a transfer of O.", "In 47 random cases with a rate, most of them small, a separate search from other random starts gave one over ten times higher in 1 (2%), by 300,000 times, and over ten times lower in 2.", "DFT refines only the potential's lowest saddle for a stage, unless that fails. "], "molecules": {"Sc(N(CH3)2)3": {"spin": "singlet", "reacting_bonds": ["Sc–N 2.00 Å, order 0.88"], "charges_e": ["Sc +0.68"], "dipole_D": 0.02, "symmetry_number": 6}, "HBr": {"spin": "singlet", "reacting_bonds": ["H–Br 1.42 Å, order 0.99"], "dipole_D": 0.95, "symmetry_number": 1}, "Sc(N(CH3)2)2Br": {"spin": "singlet", "reacting_bonds": ["Sc–Br 2.51 Å, order 0.93"], "charges_e": ["Sc +0.65"], "dipole_D": 3.53, "symmetry_number": 2}, "HN(CH3)2": {"spin": "singlet", "reacting_bonds": ["H–N 1.01 Å, order 0.98"], "dipole_D": 1.07, "symmetry_number": 1}}, "reaction_enthalpy_at_298_K_kJ_mol": {"ωB97M-V": -132.3, "PW6B95-D3(BJ)": -134.2, "PBE0-D3(BJ)": -134.4, "r²SCAN-D4": -133.0, "range": "2.1 kJ/mol, 2% of their mean size", "signs": "agree"}, "of_which_zero_point_kJ_mol": 17.6, "reaction_entropy_at_298_K_J_mol_K": 26.7, "ωB97M-V_reaction_free_energy_at_1_bar_kJ_mol": {"100 °C": -142.5, "200 °C": -145.4, "300 °C": -148.1, "400 °C": -150.6}, "paths": [{"whole_spin": "singlet", "tries": 76, "path": "The lowest found. A lower one may exist.", "stages": [{"no_barrier": "On the potential the free reactants can fall together into the products' complex with no barrier. ωB97X-D3(BJ) single points at 23 places on that approach, from +4 to -310 kJ/mol over those molecules in their lowest spins, show none over 4 kJ/mol, though one between two of them wouldn't show, and that functional and basis tend to bind more than ωB97M-V does."}], "lowest_complexes_found": [{"what": "the products' complex", "enthalpy_over_the_free_reactants_at_298_K_kJ_mol": {"ωB97M-V": -268.5, "PW6B95-D3(BJ)": -264.2, "PBE0-D3(BJ)": -267.4, "r²SCAN-D4": -265.9, "range": "4.3 kJ/mol, 2% of their mean size", "signs": "agree"}, "entropy_at_298_K_J_mol_K": -138.1, "parting": ["Sc–N 2.28 Å, order 0.38", "H–Br 3.47 Å, order 0.00"], "forming": ["Sc–Br 2.54 Å, order 0.88", "H–N 1.02 Å, order 0.94"], "charge_on_the_first_reactants_atoms_e": 0.18}]}], "rates": {"no_saddle": "The methods enter only by the reaction's free energy, so their agreement says nothing of the rate's error.", "°C": [100, 200, 300, 400], "log10_rate_constant_cm3_per_molecule_and_s": {"hard spheres": [-9.5, -9.5, -9.4, -9.4]}, "ωB97M-V_log10_chance_per_collision": [0.0, 0.0, 0.0, 0.0], "ωB97M-V_limited_at_300_°C_by": "the reactants' meeting, so this is only a ceiling, and the need to line up can make the real rate far lower"}, "doubts": ["Some of these results are doubtful; see the notes after them."], "notes_on_the_results": {"doubts": ["At 100 °C and 1 bar a complex's free energy in ωB97M-V is 74 kJ/mol under both the free reactants' and the products'. So once collisions have cooled it the pair can be held there, and the products may come far more slowly than this rate, which counts only free reactants."]}, "run_times": ["search over shapes, conformers and spins, with the learned potential OrbMol-v2 (28 atoms): 89 s on 16 vCPUs (AMD EPYC).", "ωB97X-D3(BJ) relaxations and vibrations, and single points in four functionals, in PySCF (28 atoms): 1,574 s on 16 vCPUs (AMD EPYC).", "search over shapes, conformers and spins, with the learned potential OrbMol-v2, 3 runs (2 to 20 atoms): 14 to 60 s each on 4 vCPUs (AMD EPYC).", "ωB97X-D3(BJ) relaxations and vibrations, and single points in four functionals, in PySCF, 2 runs (2 to 10 atoms): 10 to 95 s each on 4 vCPUs (AMD EPYC).", "ωB97X-D3(BJ) relaxations and vibrations, and single points in four functionals, in PySCF (20 atoms): 1,549 s on 8 vCPUs (Intel Xeon).", "search for a reaction's path, with the learned potential OrbMol-v2 (30 atoms): 1,238 s on 16 vCPUs (AMD EPYC).", "ωB97X-D3(BJ) single points along a path, in PySCF (30 atoms): 720 s on 16 vCPUs (AMD EPYC).", "ωB97X-D3(BJ) relaxation of a complex, its vibrations, and single points in four functionals, in PySCF (30 atoms): 2,873 s on 16 vCPUs (AMD EPYC)."]}